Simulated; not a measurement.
{"film": "amorphous In–Ga oxide (In:Ga = 1:1)", "defect": "an added N₂ molecule", "series": "N₂ molecules in amorphous In–Ga oxide (In:Ga = 1:1), from site to site", "method": "Plane-wave PAW DFT in our DFT code, at the one k-point (¼, ¼, ¼) and at the film's own fixed lattice. r²SCAN found the structures, with the middle of a smooth cutoff at 330 eV in the searches and then at 540 eV. HSE06, DD-PBE0 and HISS are single points at those structures, at 510 eV. DD-PBE0 has 1/ε∞ = 0.275 of exact exchange, by the film's calculated ε∞, and HISS is a double range-separated hybrid. An even number of electrons was relaxed without spin, and then tested for a lower magnetic state in r²SCAN, but not in the hybrids. \"HSE06, relaxed\" is no single point, but has each structure converged again in HSE06. At each charge DFT relaxed starting structures about the site. Where a first round of those gave a form of the wanted sort, with an even number of electrons, a learned potential proposed more. The lowest form of that sort was taken, which needn't be the lowest in the cell. Where hops were searched, it then settled, step by step, into any lower minimum that it reaches with its charge kept, either over less than 0.2 eV or, if that minimum is no hop away, by a way no higher than its lowest hop. The film wasn't annealed about it. Only whole, neutral N₂ was searched. The first starts lay within about 3.5 Å of the chosen O, and were followed wherever they relaxed to. No dispersion correction was added, which would lower a molecule's energy in the film. Its turning and rattling are treated as harmonic vibrations, which is crude in a wide void. A hop moves the defect by over 1.5 Å, or changes which anions are bonded to each other. It keeps its charge all the way, and in r²SCAN has a barrier back of at least 0.15 eV. Ways on which the charge leaves for a band weren't aimed at, and don't count. A hop may only cross the void that it's in, and leaving that can take several times as much, so the lowest doesn't show how mobile it is. It starts beside its cell's widest void, so the barriers to leaving that are probably higher than those between narrower places. A hop's barrier is r²SCAN's highest saddle over the start, with no zero-point energy or correction for images. Where it has several, those within 0.1 eV of that one were tested too, and some lower ones, as where its prefactor is large. Its rate adds the waiting time over any of them that lengthens the wait by a quarter or more in some method. An untested one may still be the slowest. A rate is along that one way, and counts no time in any minimum but the start. A hop's end may fall further. A single hop may be undone, so these aren't the activation energies of diffusion. Climbing-image nudged elastic bands (NEBs) ran towards the likeliest neighbouring minima. A saddle was sought at each hump, and any that converged was relaxed down both sides, until saddles, or NEBs with no hump, joined the two ends, or a few rounds had run. The lowest hops found are given, with each sort of end in turn. Rates are from harmonic transition-state theory with quantum modes and no thermal expansion, times Skodje and Truhlar's tunnelling factor for a parabolic barrier. A prefactor is one saddle's rate divided by exp(−barrier/kT), so it includes the zero-point energy, which the barrier leaves out. Every method's rate has r²SCAN's prefactor, in which any other mode within 15 cm⁻¹ of zero counts as 15. The modes are the whole cell's, at the lower cutoff. Structures and charges are r²SCAN's. A way that was still unjoined after a few rounds of NEBs was dropped, unless those put it under every joined hop, in which case more were run. In, Ga and Zn count as bonded to O, F or N within 2.65, 2.35 and 2.5 Å, and to Cl within 0.35 more. Two anions are bonded within 2.1 Å, or 2.3 with Cl. A metal's count of O leaves out an added O₂. Its bond to O is broken or made if it passes that length by 0.15 Å on both sides.", "film's_making": "The film is modelled by 8 cubic, periodic and stoichiometric cells of 180 atoms, with no surface and no hydrogen of their own. A learned potential cooled each from a melt, at 10 K/ps from 1,900 to 700 K, at no pressure. r²SCAN relaxed the cells to zero pressure, though a cube keeps a shear stress of about 1 GPa, and aged them: it put a vacancy (neutral, and +2) or a proton at each O, or a hydride beside each metal atom, relaxed, undid that and relaxed again, and kept any form that was over 0.04 eV lower with no O–O or metal–metal bond. A wider search can still find lower ones. A sputtered or ALD film isn't made so, and its structure may differ.", "known_errors": "At 14 sites of seven such defects in two compositions, r²SCAN's search was repeated with about twice the starts and paths. Two, of F and Cl in an O's place, found lower starts and hadn't ended. Of the others' 14 lowest barriers, eight stayed within 0.05 eV, and six fell, by 3 to 23%, so a lower hop is often missed. Converged again in cells four times as large, in r²SCAN at the lower cutoff, 13 barriers moved by 0.06 eV (root mean square; 4% of their mean), and one of them by about 20%. Another, which moves 26 atoms, didn't converge there. At the same structures, 94 r²SCAN barriers, none of them O₂'s, differed in VASP by 0.05 eV (root mean square; 4% of their mean), and the oxide ion's by 9%. Against the RPA at the same structures, 131 barriers of F, Cl, N₂ and the oxide ion differed by 8% in r²SCAN, 4% in HSE06, 5% in DD-PBE0 and 14% in HISS (root mean squares, over their mean of 1.3 eV). These defects' prefactors weren't tested, and nor was the harmonic approximation.", "lab_check": "We know of no measured barrier or rate that is surely this defect's, so these values are unchecked.", "cell": {"atoms": "In36 Ga36 O108", "side_Å": 13.26, "film's_density_g/cm³": 6.02}, "site": "cell 7, site 88, an O that was chosen beside its cell's widest void", "charges": [{"charge": "0", "start": {"it_is": "an N₂ molecule", "bonds": ["N–N at 1.097 Å"], "its_anions": [{"atom": "N", "its_metals_(and_how_many_O_each_has)": "In at 2.50 Å (5 O)", "Bader_charge_e": -0.14}, {"atom": "N", "its_metals_(and_how_many_O_each_has)": "none", "Bader_charge_e": 0.02}]}, "search": "12 relaxations at neighbouring places, 10 NEBs and 11 saddles, some of which may be the same", "hops": [{"hop": "N₂ moves to another place", "its_move_Å": 1.53, "saddles_on_the_way": 1, "film's_change": {"furthest_move": "O by 1.85 Å", "move_over_0.5_Å": "4 O, 2 N, 2 Ga and 1 In", "bonds_broken": "1 In–O and 2 Ga–O", "bonds_made": "1 In–O and 3 Ga–O"}, "saddle": {"its_unstable_mode_moves_most": "O", "bonds": ["N–N at 1.097 Å"], "its_anions": [{"atom": "N", "its_metals_(and_how_many_O_each_has)": "none", "Bader_charge_e": -0.01}, {"atom": "N", "its_metals_(and_how_many_O_each_has)": "In at 2.54 Å (5 O)", "Bader_charge_e": -0.08}], "moving_O's_metals": "Ga at 1.84 Å (5 O), In at 1.99 Å (5 O)", "atoms_within_3.5_Å_of_the_moving_O_xyz": "O 0.00 0.00 0.00; Ga 0.34 -0.16 -1.80; In 1.20 -0.51 1.51; N -2.36 0.46 -0.07; O 0.89 1.71 -1.87; Ga 1.08 2.49 -0.16; O 1.38 1.79 1.52; O 0.67 -2.02 -1.72; N -2.32 1.28 -0.80; O -1.22 -0.18 -2.82; O 0.00 0.18 3.17; Ga -0.10 1.98 2.59; In -2.31 -0.11 2.40; O -2.20 -2.40 -0.97; O -0.56 3.39 0.05; O -1.90 1.89 2.17", "imaginary_wavenumber_cm⁻¹": 73}, "end": {"it_is": "an N₂ molecule", "bonds": ["N–N at 1.096 Å"], "its_anions": [{"atom": "N", "its_metals_(and_how_many_O_each_has)": "In at 2.53 Å (5 O)", "Bader_charge_e": -0.11}, {"atom": "N", "its_metals_(and_how_many_O_each_has)": "none", "Bader_charge_e": 0.03}]}, "end_over_the_start_eV": {"r²SCAN": -0.46, "HSE06": -0.48, "DD-PBE0": -0.49, "HISS": -0.51, "HSE06, relaxed": -0.52}, "barrier_eV": {"r²SCAN": 0.29, "HSE06": 0.24, "DD-PBE0": 0.23, "HISS": 0.21, "HSE06, relaxed": 0.24}, "barrier's_range_across_methods": {"eV": 0.08, "percent_of_their_mean": 32}, "zero-point_change_eV": 0.01, "rates": {"100 °C": {"prefactor_THz": 1.8, "log10_of_the_rate_per_second": {"r²SCAN": 8.3, "HSE06": 9.0, "DD-PBE0": 9.1, "HISS": 9.4, "HSE06, relaxed": 9.0}, "range_in_decades": 1.0}, "250 °C": {"prefactor_THz": 2.0, "log10_of_the_rate_per_second": {"r²SCAN": 9.5, "HSE06": 10.0, "DD-PBE0": 10.1, "HISS": 10.3, "HSE06, relaxed": 9.9}, "range_in_decades": 0.7}, "400 °C": {"prefactor_THz": 2.1, "log10_of_the_rate_per_second": {"r²SCAN": 10.2, "HSE06": 10.5, "DD-PBE0": 10.6, "HISS": 10.7, "HSE06, relaxed": 10.5}, "range_in_decades": 0.6}}}], "barriers_of_the_other_hops_that_were_found,_in_r²SCAN_at_the_lower_cutoff_eV": [1.61], "notes": ["r²SCAN's search also met a minimum 0.46 eV under the start, with the defect 1.5 Å away and 9 of the atoms moved by over 0.5 Å."]}], "note_on_the_runs": "A run of rough relaxations has up to four, with the time of all and the steps of the longest.", "run_times": ["rough r²SCAN relaxations of a search, in our DFT code, 3 runs (182 atoms): 652 to 1,111 s each on 4 vCPUs (AMD EPYC).", "rough r²SCAN bands, with their saddles and descents, in our DFT code, 10 runs (182 atoms): 988 to 11,734 s each on 4 vCPUs (AMD EPYC, Intel Xeon).", "r²SCAN saddle search and single point, in our DFT code (182 atoms): 1,054 s on 8 vCPUs (Intel Xeon).", "single points in HSE06, DD-PBE0, HISS, with the search for lower states, in our DFT code (182 atoms): 5,172 s on 16 vCPUs (Intel Xeon).", "HSE06 saddle search and single point, in our DFT code (182 atoms): 986 s on 16 vCPUs (AMD EPYC).", "r²SCAN relaxation and single point, in our DFT code (182 atoms): 227 s on 8 vCPUs (AMD EPYC).", "single points in HSE06, DD-PBE0, HISS, with the search for lower states, in our DFT code (182 atoms): 59 s on one H100.", "HSE06 relaxation and single point, in our DFT code (182 atoms): 25 s on one H100.", "the whole cell's rough r²SCAN force constants, by finite differences, in our DFT code, 2 runs (182 atoms): 259 to 291 s each on one H100."]}